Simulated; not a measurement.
{"formula": "Sc3Ru3Ge2B", "space_group": "P-62m", "property": "plasma frequency and Fermi velocity", "method": {"name": "r²SCAN", "program": "The DFT code and BoltzTraP2 26.3.1", "known_error": "In our tests on 28 metals, its plasma frequencies missed the measured ones by 13% in the median and were mostly too high, most of all in the magnets Fe and FeSn, at 1.7 and 2.6 times the measured."}, "notes": ["BoltzTraP2 interpolated the bands from 360 irreducible k-points. The sums over the Fermi surface are at 300 K, without spin–orbit coupling. The plasma frequency is Drude's, unscreened. All electrons are taken to have one mean free path λ, which isn't calculated. Correlations that make electrons heavier are left out."], "values": {"plasma_frequency_eV": 3.23, "rms_fermi_velocity_1e5_m_per_s": 4.55, "resistivity_times_mean_free_path_1e-16_ohm_m2": 22.2, "lowest_plasma_frequency_eV": 2.22, "highest_plasma_frequency_eV": 4.64, "resistivity_times_mean_free_path_along_best_axis_1e-16_ohm_m2": 11.2, "resistivity_times_mean_free_path_along_worst_axis_1e-16_ohm_m2": 43.3}, "structure": {"cell": {"a": 6.869, "c": 3.272}, "sites": [["Sc", "3f", 0.3756, 0, 0], ["Ru", "3g", 0.7645, 0, 0.5], ["Ge", "2d", "1/3", "2/3", 0.5], ["B", "1a", 0, 0, 0]], "relaxed_in": "r²SCAN", "starting_structure": "a guess, made by putting other elements into another crystal's structure, and relaxing or resizing it with learned potentials"}, "ground_state": {"method": "r²SCAN", "program": "dft", "energy_above_hull_meV_per_atom": 0, "magnetic_order": "none"}, "notes_on_the_results": {"notes": ["The plasma frequency is 2.22 eV in the ab plane and 4.64 along c, with a root mean square of 3.23. On their own k-mesh, these sums have 0.29 states per eV and atom at the Fermi level.", "The resistivity times λ is 43.3 × 10⁻¹⁶ Ω m² in the ab plane and 11.2 along c, with a harmonic mean of 22.2."]}, "run_times": {"this_property": ["r²SCAN single point with band energies, 2 runs (9 atoms, 432 k-points): 35 s (bands at 64 k-points) and 39 s (bands at 154 k-points) on 4 vCPUs (AMD EPYC).", "r²SCAN single point with band energies, 3 runs (9 atoms, 432 k-points): from 15 s to 19 s (both of those: bands at 320 k-points) on 16 vCPUs (AMD EPYC), summing to 52 s.", "BoltzTraP2, band interpolation and Boltzmann transport, 3 runs (9 atoms, 5 bands): from 4 s (360 irreducible k-points) to 7 s (154 irreducible k-points) on 4 vCPUs, summing to 17 s.", "Together these used 20 vCPU-minutes."]}}